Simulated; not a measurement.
{"material": "P-3m1 HfS₂(0001) on C2/c ZnSiO₃(110)", "family": "junctions of semiconductors and insulators", "design": {"substrate": "ZnSiO3", "film": "HfS2", "fit": 1}, "method": "One abrupt interface between two stoichiometric slabs in vacuum, at 0 K, with the film strained to the substrate. Indices are on the axes of each space group's standard setting. Each crystal was relaxed beforehand in r²SCAN+rVV10 in VASP. The learned potential PET-MAD ranked its faces and endings, and with D3 chose the arrangement, and but for magnetic metals and some other magnets set the film's thinning and inner displacements and each slab's far face, which DFT holds as they are. r²SCAN+rVV10 in our DFT code (PAW, 480 eV, dipole correction) relaxed up to 6 Å on each side of the interface, and the same atoms of each slab alone, for up to three pairs of endings. The values are those of the pair with the highest work of separation less the cost of its two cuts, which is the potential's less what the bare slabs gain in DFT. Band edges are those of the unstrained bulk crystals in HSE06, plus any spin–orbit shift from r²SCAN in VASP, lined up by the atoms' potentials in each slab's middle, and followed to the interface along any field there.", "check_against_measurements": {"summary": "The valence offsets were compared with published measurements on 103 pairs, whatever face was measured, and the conduction offsets on 40, many of them derived from measured gaps. They were 0.91 and 0.93 eV off (root mean square). Half of the valence offsets were within 0.38 eV, but 19 missed by over 1 eV, and the worst by 3.9 eV. Sorted afterwards, those with a face that is said to be made neutral by a partly filled plane, or with a warning of a field, did no better than predicting no change, and those with a gap of over 6 eV were about 1.2 eV off. The work and the dipole are unchecked. About a fifth of the library was added after this comparison: most of its magnets, ordered alloys and semimetals, every crystal of over 24 atoms, and those with Pr, Nd or a noble gas.", "properties": {"valence offset": {"bar": "missed, with a mean error in a change of 0.92 eV, against a bar of 0.35 and 1.76 for predicting no change", "least_change_taken_as_resolved": "0.95 eV"}, "conduction offset": {"bar": "missed, with a mean error in a change of 0.70 eV, against a bar of 0.35 and 1.42 for predicting no change", "least_change_taken_as_resolved": "0.95 eV"}}}, "warnings": ["Nothing tests how far the two crystals would react in time, or whether this interface could be grown. Other faces, endings or oxygen contents can give very different values."], "substrate": {"formula": "ZnSiO3", "space_group": "C2/c", "lattice_lengths_A": [9.714, 9.108, 5.284], "face": "(110)", "cells_in_the_ending": 1, "outer_planes_before_relaxing": "O, ZnO at 0.5 Å, ZnSiO at 1.2 Å, O at 1.9 Å", "on_the_relaxed_bare_face": "each element's outermost atom lies at a depth of 0.0 Å for O, 0.6 Å for Zn and 1.0 Å for Si", "hse06_gap_eV": 5.55, "r2scan_rvv10_gap_without_spin_orbit_coupling_eV": 4.15, "spin_orbit_coupling_included": true, "bare_ionisation_energy_eV": 9.29, "bare_electron_affinity_eV": 3.74}, "film": {"formula": "HfS2", "space_group": "P-3m1", "lattice_lengths_A": [3.63, 3.63, 5.885], "face": "(0001)", "cells_in_the_ending": 1, "outer_planes_before_relaxing": "S, Hf at 1.4 Å, S at 2.9 Å", "on_the_relaxed_bare_face": "each element's outermost atom lies at a depth of 0.0 Å for S and 1.4 Å for Hf", "note": "The lattice lengths are the unstrained crystal's, and the bare levels the strained film's.", "hse06_gap_eV": 1.85, "r2scan_rvv10_gap_without_spin_orbit_coupling_eV": 1.33, "spin_orbit_coupling_included": true, "bare_ionisation_energy_eV": 6.81, "bare_electron_affinity_eV": 4.96}, "fit": "6 cells of HfS₂(0001) on 2 of ZnSiO₃(110), with [11-20] along [1-12], in 67.9 Å² and 192 atoms; the film is strained by +2.2% and −3.0% in the plane and +0.6% along its normal", "values": {"valence_offset_eV": 2.29, "conduction_offset_eV": -1.41, "work_of_separation_J_per_m2": 0.46, "shortest_distance_across_A": 2.07, "interface_dipole_eV": -0.19, "alignment": "straddling (type I), with the lower conduction edge in HfS₂ and the higher valence edge in HfS₂"}, "standard_errors": {}, "definitions": {"valence_offset_eV": "The film's valence edge less the substrate's.", "conduction_offset_eV": "The film's conduction edge less the substrate's.", "work_of_separation_J_per_m2": "The energy to part the interface into two relaxed slabs, with the film still strained.", "shortest_distance_across_A": "The shortest distance between an atom of the substrate and one of the film.", "interface_dipole_eV": "How far joining raises the film's levels against the substrate's, from where a common vacuum level puts them."}, "search": ["the learned potential PET-MAD, with D3's dispersion, relaxed 32 placings, and has a work of separation of 0.47 J/m² for this one", "ZnSiO₃ ends, before relaxing and in one cell of its face, in O, ZnO at 0.5 Å, ZnSiO at 1.2 Å, O at 1.9 Å", "HfS₂ ends, before relaxing and in one cell of its face, in S, Hf at 1.4 Å, S at 2.9 Å"], "other_endings": [], "bonding": "shortest distance across 2.07 Å (Hf–O, the film's atom first); contacts within 1.17 times their covalent radii and 0.7 Å of both atoms' shortest: Hf–O 1.5 per nm² at 2.07 Å, S–Zn 2.9 per nm² at 2.30–2.49 Å", "structure": {"cell_A": [[3.541, 6.426, 0.0], [-7.027, 6.426, 0.0], [0.0, 0.0, 56.0]], "symbols": "O Zn O O Si Zn O O O Si Si O O O Zn Si O O Zn O O Zn O O Si Zn O O O Si Si O O O Zn Si O O Zn O O Zn O O Si Zn O O O Si Si O O O Zn Si O O Zn O O Zn O O Si Zn O O O Si Si O O O Zn Si O O Zn O O Zn O O Si Zn O O O Si Si O O O Zn Si O O Zn O O Zn O O Si Zn O O O Si Si O O O Zn Si O O Zn O S Hf S S Hf S S Hf S S Hf S S Hf S S Hf S S Hf S S Hf S S Hf S S Hf S S Hf S S Hf S S Hf S S Hf S S Hf S S Hf S S Hf S S Hf S S Hf S S Hf S S Hf S S Hf S S Hf S S Hf S", "substrate_atoms": 120, "positions_from_the_learned_potential_A": [[0.34, 5.27, 7.37], [-5.6, 6.94, 8.02], [0.41, 2.44, 7.88], [3.28, 6.35, 8.8], [0.43, 4.02, 8.35], [-2.74, 8.15, 9.05], [1.71, 4.19, 9.37], [-4.49, 7.51, 9.58], [-0.94, 3.98, 9.35], [-3.94, 11.44, 9.66], [-4.94, 7.82, 11.1], [0.55, 2.02, 11.08], [-4.05, 11.81, 11.23], [-3.81, 8.9, 11.62], [1.37, 4.83, 12.07], [-0.55, 2.44, 12.23], [-4.92, 6.61, 12.18], [-0.18, 3.92, 12.74], [-1.27, 5.7, 12.94], [-2.24, 7.7, 13.36], [2.35, 5.03, 13.86], [-3.91, 7.04, 14.28], [-4.99, 8.81, 14.49], [-0.29, 6.12, 14.95], [-4.68, 10.3, 15.02], [0.48, 1.47, 15.13], [-3.21, 10.32, 15.73], [-2.83, 7.26, 16.05], [1.17, 4.26, 16.09], [-0.3, 4.98, 16.11], [-3.14, 7.79, 17.54], [-4.6, 8.5, 17.56], [-0.61, 5.51, 17.6], [-0.22, 2.44, 17.92], [-3.91, 11.3, 18.52], [1.25, 2.46, 18.63], [-3.14, 6.64, 18.7], [1.56, 3.95, 19.16], [0.48, 5.73, 19.37], [-5.78, 7.73, 19.79], [-1.19, 5.06, 20.29], [-2.16, 7.07, 20.71], [-3.28, 8.84, 20.9], [1.47, 6.16, 21.44], [-2.93, 10.32, 21.42], [-4.82, 7.92, 21.59], [0.28, 3.92, 22.16], [-6.42, 7.33, 22.46], [-4.07, 10.73, 22.54], [1.47, 4.98, 22.56], [0.31, 1.33, 24.0], [-2.85, 8.52, 23.9], [1.09, 5.37, 24.09], [-5.52, 8.79, 24.38], [-0.64, 4.77, 24.61], [-4.02, 8.73, 25.06], [-6.84, 6.47, 24.97], [-3.71, 10.26, 25.56], [2.19, 5.58, 25.73], [-3.97, 7.5, 26.05], [-4.95, 5.27, 7.37], [-0.32, 6.94, 8.02], [-1.33, 8.87, 7.88], [-2.0, 6.35, 8.8], [-1.31, 10.44, 8.35], [-0.99, 1.72, 9.05], [-3.57, 4.19, 9.37], [0.79, 7.51, 9.58], [-2.69, 10.4, 9.35], [-2.2, 5.01, 9.66], [0.34, 7.82, 11.1], [-1.19, 8.44, 11.08], [-2.31, 5.38, 11.23], [-2.07, 2.47, 11.62], [-3.91, 4.83, 12.07], [-2.3, 8.87, 12.23], [0.37, 6.61, 12.18], [-1.93, 10.35, 12.74], [-3.01, 12.12, 12.94], [-0.5, 1.28, 13.36], [-2.93, 5.03, 13.86], [1.38, 7.04, 14.28], [0.29, 8.81, 14.49], [-5.57, 6.12, 14.95], [-2.94, 3.88, 15.02], [-1.27, 7.89, 15.13], [-1.47, 3.9, 15.73], [2.46, 7.26, 16.05], [-4.11, 4.26, 16.09], [-2.04, 11.4, 16.11], [-1.39, 1.36, 17.54], [0.68, 8.5, 17.56], [-5.89, 5.51, 17.6], [-1.96, 8.87, 17.92], [-2.16, 4.87, 18.52], [-0.49, 8.89, 18.63], [2.14, 6.64, 18.7], [-3.72, 3.95, 19.16], [-4.81, 5.73, 19.37], [-0.5, 7.73, 19.79], [-2.93, 11.49, 20.29], [-0.42, 0.64, 20.71], [-1.5, 2.43, 20.9], [-3.82, 6.16, 21.45], [-1.18, 3.91, 21.43], [0.5, 7.95, 21.54], [-1.44, 10.31, 22.09], [-1.05, 7.34, 22.4], [-2.33, 4.3, 22.55], [-3.83, 4.96, 22.55], [-1.39, 7.78, 23.91], [-1.13, 2.11, 24.11], [-4.21, 5.35, 24.07], [-0.22, 8.79, 24.44], [-2.3, 11.21, 24.77], [-2.33, 2.45, 25.21], [-1.44, 6.5, 24.88], [-2.06, 4.01, 25.59], [-3.07, 5.86, 25.74], [1.31, 7.83, 26.44], [3.15, 6.71, 48.63], [-5.65, 7.8, 47.18], [-0.39, 2.47, 45.74], [-0.39, 0.36, 42.74], [-5.65, 7.88, 41.29], [-0.39, 2.54, 39.85], [-0.39, 0.36, 36.81], [-5.65, 7.88, 35.37], [-0.39, 2.54, 33.93], [2.92, 6.99, 30.72], [-5.69, 7.96, 29.6], [-0.12, 2.73, 27.91], [-2.14, 3.5, 48.63], [-0.38, 4.59, 47.18], [-2.14, 5.69, 45.74], [-2.14, 3.57, 42.74], [-0.38, 4.67, 41.29], [-2.14, 5.76, 39.85], [-2.14, 3.57, 36.81], [-0.38, 4.67, 35.37], [-2.14, 5.76, 33.93], [-2.16, 3.44, 30.63], [-0.43, 4.7, 29.48], [-2.19, 5.89, 28.08], [-3.89, 6.71, 48.63], [-2.13, 7.8, 47.18], [-3.89, 8.9, 45.74], [-3.9, 6.79, 42.74], [-2.13, 7.88, 41.29], [-3.89, 8.97, 39.85], [-3.9, 6.79, 36.81], [-2.13, 7.88, 35.37], [-3.89, 8.97, 33.93], [-3.89, 6.87, 31.02], [-2.15, 8.0, 29.58], [-3.91, 9.1, 28.28], [1.38, 3.5, 48.63], [-3.88, 11.02, 47.18], [1.38, 5.69, 45.74], [1.38, 3.57, 42.74], [-3.88, 11.09, 41.29], [1.38, 5.76, 39.85], [1.38, 3.57, 36.81], [-3.88, 11.09, 35.37], [1.38, 5.76, 33.93], [1.29, 3.69, 31.02], [-3.86, 11.17, 29.71], [1.46, 5.51, 27.92], [-0.37, 6.71, 48.63], [1.39, 7.8, 47.18], [-0.37, 8.9, 45.74], [-0.37, 6.79, 42.74], [1.39, 7.88, 41.29], [-0.37, 8.97, 39.85], [-0.37, 6.79, 36.81], [1.39, 7.88, 35.37], [-0.37, 8.97, 33.93], [-0.16, 6.93, 30.56], [1.34, 7.96, 28.55], [-0.68, 9.27, 27.93], [-2.12, 9.92, 48.63], [-3.9, 4.59, 47.18], [-5.66, 5.69, 45.74], [-2.13, 10.0, 42.74], [-3.9, 4.67, 41.29], [-5.66, 5.76, 39.85], [-2.13, 10.0, 36.81], [-3.9, 4.67, 35.37], [-5.66, 5.76, 33.93], [-2.08, 10.09, 31.07], [-3.92, 4.78, 29.56], [-5.71, 5.85, 28.14]], "relaxed_positions_A": [[0.34, 5.27, 7.37], [-5.6, 6.94, 8.02], [0.41, 2.44, 7.88], [3.28, 6.35, 8.8], [0.43, 4.02, 8.35], [-2.74, 8.15, 9.05], [1.71, 4.19, 9.37], [-4.49, 7.51, 9.58], [-0.94, 3.98, 9.35], [-3.94, 11.44, 9.66], [-4.94, 7.82, 11.1], [0.55, 2.02, 11.08], [-4.05, 11.81, 11.23], [-3.81, 8.9, 11.62], [1.37, 4.83, 12.07], [-0.55, 2.44, 12.23], [-4.92, 6.61, 12.18], [-0.18, 3.92, 12.74], [-1.27, 5.7, 12.94], [-2.24, 7.7, 13.36], [2.35, 5.03, 13.86], [-3.91, 7.04, 14.28], [-4.99, 8.81, 14.49], [-0.29, 6.12, 14.95], [-4.68, 10.3, 15.02], [0.48, 1.47, 15.13], [-3.21, 10.32, 15.73], [-2.83, 7.26, 16.05], [1.17, 4.26, 16.09], [-0.3, 4.98, 16.11], [-3.14, 7.79, 17.54], [-4.6, 8.5, 17.56], [-0.61, 5.51, 17.6], [-0.22, 2.44, 17.92], [-3.91, 11.3, 18.52], [1.25, 2.46, 18.63], [-3.14, 6.64, 18.7], [1.56, 3.95, 19.16], [0.48, 5.73, 19.37], [-5.78, 7.73, 19.79], [-1.19, 5.06, 20.29], [-2.16, 7.07, 20.71], [-3.28, 8.84, 20.89], [1.47, 6.15, 21.44], [-2.93, 10.31, 21.42], [-4.82, 7.92, 21.59], [0.29, 3.91, 22.14], [-6.41, 7.33, 22.46], [-4.07, 10.72, 22.53], [1.47, 4.97, 22.55], [0.3, 1.33, 23.99], [-2.87, 8.5, 23.87], [1.09, 5.38, 24.09], [-5.54, 8.8, 24.38], [-0.63, 4.79, 24.62], [-4.03, 8.72, 25.05], [-6.84, 6.47, 24.97], [-3.7, 10.26, 25.54], [2.2, 5.55, 25.73], [-3.99, 7.49, 26.04], [-4.95, 5.27, 7.37], [-0.32, 6.94, 8.02], [-1.33, 8.87, 7.88], [-2.0, 6.35, 8.8], [-1.31, 10.44, 8.35], [-0.99, 1.72, 9.05], [-3.57, 4.19, 9.37], [0.79, 7.51, 9.58], [-2.69, 10.4, 9.35], [-2.2, 5.01, 9.66], [0.34, 7.82, 11.1], [-1.19, 8.44, 11.08], [-2.31, 5.38, 11.23], [-2.07, 2.47, 11.62], [-3.91, 4.83, 12.07], [-2.3, 8.87, 12.23], [0.37, 6.61, 12.18], [-1.93, 10.35, 12.74], [-3.01, 12.12, 12.94], [-0.5, 1.28, 13.36], [-2.93, 5.03, 13.86], [1.38, 7.04, 14.28], [0.29, 8.81, 14.49], [-5.57, 6.12, 14.95], [-2.94, 3.88, 15.02], [-1.27, 7.89, 15.13], [-1.47, 3.9, 15.73], [2.46, 7.26, 16.05], [-4.11, 4.26, 16.09], [-2.04, 11.4, 16.11], [-1.39, 1.36, 17.54], [0.68, 8.5, 17.56], [-5.89, 5.51, 17.6], [-1.96, 8.87, 17.92], [-2.16, 4.87, 18.52], [-0.49, 8.89, 18.63], [2.14, 6.64, 18.7], [-3.72, 3.95, 19.16], [-4.81, 5.73, 19.37], [-0.5, 7.73, 19.79], [-2.93, 11.49, 20.29], [-0.42, 0.64, 20.71], [-1.5, 2.42, 20.89], [-3.82, 6.16, 21.44], [-1.18, 3.91, 21.43], [0.5, 7.95, 21.54], [-1.43, 10.3, 22.08], [-1.05, 7.33, 22.4], [-2.33, 4.29, 22.54], [-3.83, 4.96, 22.54], [-1.4, 7.78, 23.91], [-1.16, 2.09, 24.09], [-4.2, 5.36, 24.06], [-0.24, 8.81, 24.42], [-2.3, 11.23, 24.77], [-2.34, 2.46, 25.18], [-1.43, 6.52, 24.89], [-2.06, 4.01, 25.57], [-3.06, 5.87, 25.75], [1.29, 7.85, 26.43], [3.15, 6.72, 48.65], [-5.66, 7.81, 47.2], [-0.39, 2.49, 45.76], [-0.39, 0.37, 42.75], [-5.66, 7.89, 41.31], [-0.39, 2.55, 39.87], [-0.39, 0.37, 36.83], [-5.66, 7.89, 35.39], [-0.39, 2.55, 33.94], [2.94, 6.98, 30.77], [-5.7, 7.96, 29.62], [-0.12, 2.73, 27.91], [-2.14, 3.51, 48.65], [-0.38, 4.6, 47.2], [-2.14, 5.7, 45.76], [-2.15, 3.58, 42.75], [-0.38, 4.68, 41.31], [-2.14, 5.77, 39.87], [-2.15, 3.58, 36.83], [-0.38, 4.68, 35.39], [-2.14, 5.77, 33.94], [-2.16, 3.46, 30.66], [-0.43, 4.7, 29.51], [-2.2, 5.9, 28.09], [-3.9, 6.72, 48.65], [-2.13, 7.81, 47.2], [-3.9, 8.91, 45.76], [-3.9, 6.8, 42.75], [-2.13, 7.89, 41.31], [-3.9, 8.98, 39.87], [-3.9, 6.8, 36.83], [-2.13, 7.89, 35.39], [-3.9, 8.98, 33.94], [-3.89, 6.87, 31.04], [-2.15, 8.02, 29.61], [-3.91, 9.1, 28.29], [1.38, 3.51, 48.65], [-3.89, 11.03, 47.2], [1.38, 5.7, 45.76], [1.38, 3.58, 42.75], [-3.89, 11.1, 41.31], [1.38, 5.77, 39.87], [1.38, 3.58, 36.83], [-3.89, 11.1, 35.39], [1.38, 5.77, 33.94], [1.28, 3.7, 31.04], [-3.87, 11.19, 29.72], [1.46, 5.51, 27.91], [-0.37, 6.72, 48.65], [1.39, 7.81, 47.2], [-0.37, 8.91, 45.76], [-0.38, 6.8, 42.75], [1.39, 7.89, 41.31], [-0.37, 8.98, 39.87], [-0.38, 6.8, 36.83], [1.39, 7.89, 35.39], [-0.37, 8.98, 33.94], [-0.15, 6.94, 30.57], [1.33, 7.97, 28.49], [-0.7, 9.29, 27.93], [-2.13, 9.93, 48.65], [-3.9, 4.6, 47.2], [-5.67, 5.7, 45.76], [-2.13, 10.01, 42.75], [-3.9, 4.68, 41.31], [-5.67, 5.77, 39.87], [-2.13, 10.01, 36.83], [-3.9, 4.68, 35.39], [-5.67, 5.77, 33.94], [-2.08, 10.1, 31.09], [-3.92, 4.78, 29.57], [-5.71, 5.86, 28.15]], "largest_force_eV_per_A": 0.049}, "run_times": ["structure search with the learned potential PET-MAD and D3 (192 atoms): 678 s on 16 vCPUs (AMD EPYC).", "r²SCAN+rVV10 potentials and edges of a bulk crystal in our DFT code, 2 runs (3 to 20 atoms): 5 to 7 s each on 16 vCPUs (AMD EPYC).", "HSE06 band edges of a bulk crystal in our DFT code, 2 runs (3 to 20 atoms): 8 to 13 s each on 16 vCPUs (AMD EPYC).", "r²SCAN+rVV10 relaxation of a slab in our DFT code, 3 runs (72 to 192 atoms): 31 to 237 s each on 16 vCPUs (AMD EPYC, Intel Xeon).", "r²SCAN+rVV10 single point of a slab in our DFT code, 3 runs (72 to 192 atoms): 58 to 240 s each on 16 vCPUs (AMD EPYC, Intel Xeon)."]}